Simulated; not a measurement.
{"film": "amorphous In–Ga oxide (In:Ga = 1:1)", "defect": "one H in an oxygen vacancy", "series": "Single H atoms in oxygen vacancies in amorphous In–Ga oxide (In:Ga = 1:1), from site to site", "method": "Plane-wave PAW DFT in our DFT code, at the one k-point (¼, ¼, ¼) and at the film's own fixed lattice. r²SCAN found the structures, with the middle of a smooth cutoff at 330 eV in the searches and then at 540 eV. HSE06, DD-PBE0 and HISS are single points at those structures, at 510 eV. DD-PBE0 has 1/ε∞ = 0.275 of exact exchange, by the film's calculated ε∞, and HISS is a double range-separated hybrid. An even number of electrons was relaxed without spin, and then tested for a lower magnetic state in r²SCAN, but in the hybrids only at saddles with a narrow gap. \"HSE06, relaxed\" is no single point, but has each structure converged again in HSE06. At each charge DFT relaxed starting structures about the site, and for a full shell that stayed there a learned potential proposed more. The lowest form at the site was taken, which needn't be the lowest in the cell. Where hops were searched, it then settled, step by step, into any lower minimum that it reaches with its electrons kept, either over less than 0.2 eV or, if that minimum is no hop away, by a way no higher than its lowest hop. Values are for the settled form unless they say otherwise. Only forms with the H on metal were searched, and a hydroxyl beside trapped electrons may lie lower. Further electrons count as the defect's if a metal within 4.2 Å of the H has a good share of them, so their trap may be a new bond beside it. Some starts at −1 moved metals or an O by 1 to 3 Å to make room for one, and how fast such a form arises is unknown. The learned potential followed up only the first round of those starts, and only where that gave a new or lower form. A hop moves an O or H by over 1.5 Å to another site, or changes what an H is bonded to. It keeps any trapped electrons at every minimum and saddle on its way, and in r²SCAN has a barrier back of at least 0.15 eV. Its barrier is r²SCAN's highest saddle over the start, with no zero-point energy or correction for images. Where it has several, those within 0.1 eV of that one were tested too, and some lower ones, as where its prefactor is large. Its rate adds the waiting time over any of them that lengthens the wait by a quarter or more in some method. An untested one may still be the slowest. A rate is along that one way, and counts no time in any minimum but the start. A hop's end may fall further. A single hop may be undone, so these aren't the activation energies of diffusion. Climbing-image nudged elastic bands (NEBs) ran towards the likeliest neighbouring minima. A saddle was sought at each hump, and any that converged was relaxed down both sides, until saddles, or NEBs with no hump, joined the two ends, or a few rounds had run. The lowest hops found are given, with each sort of end in turn. Rates are from harmonic transition-state theory with quantum modes and no thermal expansion, times Skodje and Truhlar's tunnelling factor for a parabolic barrier. A prefactor is one saddle's rate divided by exp(−barrier/kT), so it includes the zero-point energy, which the barrier leaves out. Every method's rate has r²SCAN's prefactor, in which any other mode within 15 cm⁻¹ of zero counts as 15. The modes are the whole cell's, at the lower cutoff. Structures and charges are r²SCAN's. In, Ga and Zn count as bonded to O within 2.65, 2.35 and 2.5 Å, and to H within 2.45, 2.2 and 2.25. A bond to O is broken or made if it passes that by 0.15 Å on both sides. Coordinates are in Å from the O, the vacant site, the H or the middle of two H.", "film's_making": "The film is modelled by 8 cubic, periodic and stoichiometric cells of 180 atoms, with no surface and no hydrogen of their own. A learned potential cooled each from a melt, at 10 K/ps from 1,900 to 700 K, at no pressure. r²SCAN relaxed the cells to zero pressure, though a cube keeps a shear stress of about 1 GPa, and aged them: it put a vacancy (neutral, and +2) or a proton at each O, or a hydride beside each metal atom, relaxed, undid that and relaxed again, and kept any form that was over 0.04 eV lower with no O–O or metal–metal bond. A wider search can still find lower ones. A sputtered or ALD film isn't made so, and its structure may differ.", "known_errors": "At 34 sites r²SCAN's search was repeated with twice the effort and another seed. Of their 50 lowest barriers, 37 stayed within 0.05 eV. The rest moved by a median of 24%, and three several-fold, mostly as the defect began in another form. At the full cutoff and with opposite finite differences, 12 hops' r²SCAN prefactors moved by 0.08 of a decade (root mean square; 20%), but the harmonic approximation itself wasn't tested. Converged again in cells eight times as large, in r²SCAN at the lower cutoff, 61 barriers moved by 0.10 eV (root mean square; 12% of their mean), and most where the defect rearranges the film widely. Nine more had saddles whose filled level lay over r²SCAN's conduction edge or within 0.3 eV of it, and at least four of those ionised. Even with their electrons kept at the defect, the nine fell by 25% on average (17% in HSE06 at those structures), and two by over 75%. At the same structures, 31 r²SCAN barriers differed in VASP by 0.05 eV (root mean square; 6%). Against the RPA at the same structures, 36 barriers of defects with H were on average 12% lower in r²SCAN, and 7 to 8% in HSE06 and DD-PBE0, while HISS's scattered by 12%. For 24 of bare vacancies, the root mean square difference was 5% in HSE06 and DD-PBE0, 10% in r²SCAN and 14% in HISS.", "lab_check": "We found no measured barrier or rate that is known to be this defect's, so these values are unchecked. Models of films' anneals and transistors' drift that were built on like calculations have missed their tests against measurements.", "cell": {"atoms": "In36 Ga36 O108", "side_Å": 13.2, "film's_density_g/cm³": 6.02}, "site": "cell 3, site 88 (In4), an O that was chosen at random, apart from its cell's others", "charges": [{"charge": "+1", "start": {"vacant_O_site_in_the_perfect_film": {"its_metals_(and_how_many_O_each_has)": "In at 2.14 Å (5 O), In at 2.18 Å (5 O), In at 2.23 Å (6 O), In at 2.27 Å (6 O)", "Bader_charge_e": -1.28, "electron's_potential_energy_over_the_mean_at_O_eV": -0.12}, "hydrogen_is": "H on metal", "hydrogen": [{"nearest_O_Å": 2.612, "its_metals": "In at 1.91 Å (5 O), In at 2.13 Å (5 O), In at 2.44 Å (5 O)", "Bader_charge_e": -0.49}]}, "search": "64 relaxations at neighbouring places, 39 NEBs and 39 saddles", "ionising": "It can give electrons to the conduction band, as it becomes a hydroxyl. That way is lower than any hop that was found at this charge, so in r²SCAN it would probably ionise first.", "hops": [{"hop": "from H on metal to a hydroxyl", "saddles_on_the_way": 3, "H_moves_Å": [2.19], "film's_change": {"furthest_move": "In by 1.24 Å", "move_over_0.5_Å": "3 In and 2 O", "bonds_broken": "3 In–O and 2 Ga–O", "bonds_made": "3 In–O"}, "saddle": {"its_unstable_mode_moves_most": "H", "hydrogen": [{"nearest_O_Å": 1.409, "next_O_Å": 2.6, "between_those_O_Å": 2.7, "nearest_O's_metals": "Ga at 1.93 Å (5 O), In at 2.12 Å (5 O), In at 2.21 Å (6 O)", "its_metals": "In at 2.06 Å (4 O), In at 2.17 Å (4 O)", "Bader_charge_e": -0.08}], "atoms_within_3.5_Å_of_the_moving_H_xyz": "H 0.00 0.00 0.00; O 0.90 -0.62 -0.89; In -1.43 1.46 -0.26; In 0.14 0.03 2.16; In -0.70 -1.86 -1.54; O -1.18 0.40 -2.28; O 1.52 1.66 1.42; O 1.51 -1.53 1.72; Ga 2.53 1.35 -0.09; Ga 2.26 -1.83 -0.25; In 1.00 0.25 -2.92; O 1.87 1.80 -1.71; O 3.29 -0.28 0.37; O -1.75 0.70 2.79; O 0.53 -3.35 -0.72", "imaginary_wavenumber_cm⁻¹": 1257}, "end": {"hydrogen_is": "a hydroxyl", "hydrogen": [{"nearest_O_Å": 0.984, "next_O_Å": 2.57, "between_those_O_Å": 2.68, "nearest_O's_metals": "Ga at 1.96 Å (5 O), In at 2.17 Å (5 O), In at 2.22 Å (6 O)", "Bader_charge_e": 0.51}], "trapped_electrons": {"of_the_highest_filled_level": "In with 4 O has 15% (and gains 0.54 e), In with 4 O has 14% (and gains 0.52 e)", "closest_of_those_metals": "In–In at 3.05 Å, against 3.55 in the perfect film"}}, "end_over_the_start_eV": {"r²SCAN": 0.52, "HSE06": 0.42, "DD-PBE0": 0.42, "HISS": 0.48, "HSE06, relaxed": 0.42}, "barrier_eV": {"r²SCAN": 1.12, "HSE06": 1.09, "DD-PBE0": 1.11, "HISS": 1.19, "HSE06, relaxed": 1.1}, "barrier's_range_across_methods": {"eV": 0.09, "percent_of_their_mean": 8}, "zero-point_change_eV": -0.02, "rates": {"100 °C": {"prefactor_THz": 18.0, "log10_of_the_rate_per_second": {"r²SCAN": -1.8, "HSE06": -1.5, "DD-PBE0": -1.8, "HISS": -2.8, "HSE06, relaxed": -1.6}, "range_in_decades": 1.3, "H's_rate_over_D's": 3.2}, "250 °C": {"prefactor_THz": 8.3, "log10_of_the_rate_per_second": {"r²SCAN": 2.2, "HSE06": 2.4, "DD-PBE0": 2.2, "HISS": 1.5, "HSE06, relaxed": 2.3}, "range_in_decades": 0.9, "H's_rate_over_D's": 2.0}, "400 °C": {"prefactor_THz": 6.4, "log10_of_the_rate_per_second": {"r²SCAN": 4.4, "HSE06": 4.6, "DD-PBE0": 4.5, "HISS": 3.9, "HSE06, relaxed": 4.6}, "range_in_decades": 0.7, "H's_rate_over_D's": 1.7}}}, {"hop": "from H on metal to a hydroxyl", "saddles_on_the_way": 1, "H_moves_Å": [3.62], "film's_change": {"furthest_move": "O by 1.17 Å", "move_over_0.5_Å": "3 O, 2 Ga and 1 In", "bonds_broken": "3 In–O and 1 Ga–O", "bonds_made": "3 Ga–O"}, "saddle": {"its_unstable_mode_moves_most": "H", "hydrogen": [{"nearest_O_Å": 1.451, "its_metals": "In at 1.94 Å (5 O)", "Bader_charge_e": -0.15}], "atoms_within_3.5_Å_of_the_moving_H_xyz": "H 0.00 0.00 0.00; O -0.32 0.72 1.22; In 1.18 -1.28 0.86; In 0.76 1.75 -1.65; In -2.05 -1.27 -1.11; O -1.96 0.71 -1.92; In -1.89 -0.24 2.17; Ga -0.63 2.55 1.34; O -0.31 -1.74 2.49; O 0.08 3.12 -0.23; O -3.16 -0.11 0.41; O 2.10 -0.17 2.50; O 2.72 1.84 -0.72; O -1.96 -2.82 0.29; In 0.83 -1.50 -3.00", "imaginary_wavenumber_cm⁻¹": 1334}, "end": {"hydrogen_is": "a hydroxyl", "hydrogen": [{"nearest_O_Å": 0.986, "next_O_Å": 1.68, "between_those_O_Å": 2.63, "nearest_O's_metals": "Ga at 2.02 Å (5 O), In at 2.09 Å (6 O)", "Bader_charge_e": 0.62}], "trapped_electrons": {"of_the_highest_filled_level": "In with 4 O has 25% (and gains 0.77 e), In with 5 O has 13% (and gains 0.33 e)", "closest_of_those_metals": "In–In at 3.16 Å, against 3.55 in the perfect film"}}, "end_over_the_start_eV": {"r²SCAN": -0.52, "HSE06": -0.66, "DD-PBE0": -0.65, "HISS": -0.53, "HSE06, relaxed": -0.66}, "barrier_eV": {"r²SCAN": 1.27, "HSE06": 1.3, "DD-PBE0": 1.34, "HISS": 1.54, "HSE06, relaxed": 1.3}, "barrier's_range_across_methods": {"eV": 0.27, "percent_of_their_mean": 20}, "zero-point_change_eV": -0.06, "rates": {"100 °C": {"prefactor_THz": 580.0, "log10_of_the_rate_per_second": {"r²SCAN": -2.3, "HSE06": -2.8, "DD-PBE0": -3.3, "HISS": -6.0, "HSE06, relaxed": -2.8}, "range_in_decades": 3.7, "H's_rate_over_D's": 4.2}, "250 °C": {"prefactor_THz": 180.0, "log10_of_the_rate_per_second": {"r²SCAN": 2.1, "HSE06": 1.7, "DD-PBE0": 1.3, "HISS": -0.6, "HSE06, relaxed": 1.7}, "range_in_decades": 2.6, "H's_rate_over_D's": 2.1}, "400 °C": {"prefactor_THz": 120.0, "log10_of_the_rate_per_second": {"r²SCAN": 4.6, "HSE06": 4.4, "DD-PBE0": 4.1, "HISS": 2.6, "HSE06, relaxed": 4.4}, "range_in_decades": 2.0, "H's_rate_over_D's": 1.8}}}, {"hop": "H moves among the metals", "saddles_on_the_way": 2, "H_moves_Å": [4.32], "film's_change": {"furthest_move": "In by 1.52 Å", "move_over_0.5_Å": "4 In and 4 O", "bonds_broken": "4 In–O and 1 Ga–O", "bonds_made": "5 In–O"}, "saddle": {"its_unstable_mode_moves_most": "H", "hydrogen": [{"nearest_O_Å": 2.357, "its_metals": "In at 1.80 Å (4 O), In at 2.03 Å (5 O)", "Bader_charge_e": -0.4}], "atoms_within_3.5_Å_of_the_moving_H_xyz": "H 0.00 0.00 0.00; In 0.92 1.23 -0.95; In 1.08 -1.61 0.60; O -1.01 -1.93 0.90; O -1.12 1.70 -1.36; O 2.48 -0.13 -0.20; O 1.28 -0.51 2.47; O -1.85 0.59 2.07; In -2.07 2.04 0.66; Ga -2.43 -1.13 1.80; Ga -1.51 -2.99 -0.51; In -2.63 0.52 -2.23", "imaginary_wavenumber_cm⁻¹": 225}, "end": {"hydrogen_is": "H on metal", "hydrogen": [{"nearest_O_Å": 2.582, "its_metals": "In at 1.79 Å (4 O), In at 2.35 Å (6 O)", "Bader_charge_e": -0.4}]}, "end_over_the_start_eV": {"r²SCAN": 1.53, "HSE06": 1.59, "DD-PBE0": 1.59, "HISS": 1.61, "HSE06, relaxed": 1.6}, "barrier_eV": {"r²SCAN": 1.92, "HSE06": 1.88, "DD-PBE0": 1.86, "HISS": 1.8, "HSE06, relaxed": 1.87}, "barrier's_range_across_methods": {"eV": 0.12, "percent_of_their_mean": 6}, "zero-point_change_eV": 0.06, "rates": {"100 °C": {"prefactor_THz": 0.13, "log10_of_the_rate_per_second": {"r²SCAN": -14.8, "HSE06": -14.3, "DD-PBE0": -14.0, "HISS": -13.2, "HSE06, relaxed": -14.2}, "range_in_decades": 1.6, "H's_rate_over_D's": 1.0}, "250 °C": {"prefactor_THz": 0.21, "log10_of_the_rate_per_second": {"r²SCAN": -7.1, "HSE06": -6.8, "DD-PBE0": -6.6, "HISS": -6.0, "HSE06, relaxed": -6.7}, "range_in_decades": 1.1, "H's_rate_over_D's": 1.1}, "400 °C": {"prefactor_THz": 0.26, "log10_of_the_rate_per_second": {"r²SCAN": -2.9, "HSE06": -2.7, "DD-PBE0": -2.5, "HISS": -2.1, "HSE06, relaxed": -2.6}, "range_in_decades": 0.9, "H's_rate_over_D's": 1.2}}}]}], "note_on_the_runs": "A run of rough relaxations has up to four, with the time of all and the steps of the longest.", "run_times": ["rough r²SCAN relaxations of a search, in our DFT code, 21 runs (180 atoms): 358 to 761 s each on 8 vCPUs (AMD EPYC).", "rough r²SCAN bands, with their saddles and descents, in our DFT code, 39 runs (180 atoms): 165 to 2,470 s each on 8 vCPUs (AMD EPYC, Intel Xeon).", "r²SCAN saddle search and single point, in our DFT code, 3 runs (180 atoms): 338 to 685 s each on 8 vCPUs (AMD EPYC, Intel Xeon).", "single points in HSE06, DD-PBE0, HISS, with the search for lower states, in our DFT code, 6 runs (180 atoms): 41 to 63 s each on one H200.", "HSE06 saddle search and single point, in our DFT code, 3 runs (180 atoms): 30 to 41 s each on one H200.", "r²SCAN relaxation and single point, in our DFT code, 3 runs (180 atoms): 276 to 287 s each on 8 vCPUs (AMD EPYC).", "HSE06 relaxation and single point, in our DFT code, 3 runs (180 atoms): 25 to 29 s each on one H200.", "the whole cell's rough r²SCAN force constants, by finite differences, in our DFT code, 4 runs (180 atoms): 185 to 270 s each on one H200."]}